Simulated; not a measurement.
{"material": "R-3m PtCoO₂(0001) on Pnma GeS(100)", "family": "metals on semiconductors and insulators", "design": {"substrate": "GeS", "film": "PtCoO2", "fit": 1}, "method": "One abrupt interface between two stoichiometric slabs in vacuum, at 0 K, with the film strained to the substrate. Indices are on the axes of each space group's standard setting. Each crystal was relaxed beforehand in r²SCAN+rVV10 in VASP. The learned potential PET-MAD ranked its faces and endings, and with D3 chose the arrangement, and but for magnetic metals and some other magnets set the film's thinning and inner displacements and each slab's far face, which DFT holds as they are. r²SCAN+rVV10 in our DFT code (PAW, 480 eV, dipole correction) relaxed up to 6 Å on each side of the interface, and the same atoms of each slab alone, for up to three pairs of endings. The values are those of the pair with the highest work of separation less the cost of its two cuts, which is the potential's less what the bare slabs gain in DFT. Band edges are those of the unstrained bulk crystals in HSE06, plus any spin–orbit shift from r²SCAN in VASP, lined up by the atoms' potentials in each slab's middle, and followed to the interface along any field there.", "check_against_measurements": {"summary": "The barriers were compared with published measurements on 249 pairs, whatever face was measured and with a pair's two barriers related by its measured gap, and were 0.45 eV off for electrons and 0.53 for holes (root mean square), with the largest misses on wide gaps. Their differences between two substrates under one metal beat predicting none, though for electrons only narrowly without the gaps of over 5 eV, but those between two metals on one substrate didn't: they were 0.44 eV off against 0.38, though 70% of those measured at 0.2 eV or more had the right sign. The works were compared with those of 62 pairs, mostly from liquid drops on ceramics or glass and then raised by 28% (the median by which the solid metals' calculated surface energies exceed their liquids' measured surface tensions), and were 0.76 J/m² too high on average, most of all on nitrides, SiC and diamond, and their differences were worse than predicting none (1.04 against 0.54 J/m²). The dipole is unchecked. Where two metals' barriers were calculated to differ by 0.65 eV or more, the measured difference was typically a third of that, so a ranking of metals is the calculation's, and may not hold in real contacts. The 25 electron barriers that were calculated at 0.6 eV or less, with 1.5 eV or more for holes, were 0.5 eV too low on average. About a fifth of the library was added after this comparison: most of its magnets, ordered alloys and semimetals, every crystal of over 24 atoms, and those with Pr, Nd or a noble gas. Eleven electron barriers with those metals, seven of them Cr's, were then 0.77 eV off, or 0.43 without Cr on BN, which was 2.2 eV too low. Three more were stopped unfinished.", "properties": {"electron barrier": {"bar": "missed, with an error in a change of substrate of 0.63 eV, against a bar of 0.40 and 1.31 for predicting no change", "least_change_taken_as_resolved": "0.65 eV"}, "hole barrier": {"bar": "missed, with an error in a change of substrate of 0.80 eV, against a bar of 0.40 and 1.71 for predicting no change", "least_change_taken_as_resolved": "0.8 eV"}}, "failed": {"a barrier's change between two metals on one substrate": "an error of 0.44 eV, against a bar of 0.40 and 0.38 for predicting no change", "work of separation": "an error in a change of 1.04 J/m², against a bar of 0.45 and 0.54 for predicting no change"}}, "known_limit": "Against measurements of liquid metals on crystals with a gap, this method's works of separation did worse than predicting no change. They are those of ideal, clean faces, and can be many times the measured ones, above all on diamond, SiC and nitrides.", "warnings": ["Nothing tests how far the two crystals would react in time, or whether this interface could be grown. Other faces, endings or oxygen contents can give very different values."], "caution": "Some of these results are doubtful; see the notes after them.", "substrate": {"formula": "GeS", "space_group": "Pnma", "lattice_lengths_A": [10.519, 3.602, 4.409], "face": "(100)", "cells_in_the_ending": 1, "outer_planes_before_relaxing": "GeS, GeS at 2.5 Å", "on_the_relaxed_bare_face": "each element's outermost atom lies at a depth of 0.0 Å for Ge and 0.3 Å for S", "hse06_gap_eV": 1.69, "r2scan_rvv10_gap_without_spin_orbit_coupling_eV": 1.3, "spin_orbit_coupling_included": true, "bare_ionisation_energy_eV": 5.16, "bare_electron_affinity_eV": 3.47}, "film": {"formula": "PtCoO2", "space_group": "R-3m", "lattice_lengths_A": [2.815, 2.815, 17.819], "face": "(0001)", "cells_in_the_ending": 1, "outer_planes_before_relaxing": "Pt, O at 2.0 Å, Co at 3.0 Å", "on_the_relaxed_bare_face": "each element's outermost atom lies at a depth of 0.0 Å for Pt, 2.1 Å for O and 3.0 Å for Co", "note": "The lattice lengths are the unstrained crystal's, and the bare levels the strained film's.", "bare_work_function_eV": 5.17}, "fit": "9 cells of PtCoO₂(0001) on 4 of GeS(100), with [11-20] along [021], in 63.5 Å² and 152 atoms; the film is strained by +4.4% and −1.5% in the plane and −0.3% along its normal", "values": {"electron_barrier_eV": 0.18, "hole_barrier_eV": 1.5, "work_of_separation_J_per_m2": 3.18, "shortest_distance_across_A": 2.29, "interface_dipole_eV": 1.51}, "standard_errors": {"electron_barrier_eV": 0.2, "hole_barrier_eV": 0.2, "interface_dipole_eV": 0.2}, "definitions": {"electron_barrier_eV": "The substrate's conduction edge less the Fermi level.", "hole_barrier_eV": "The Fermi level less the substrate's valence edge.", "work_of_separation_J_per_m2": "The energy to part the interface into two relaxed slabs, with the film still strained.", "shortest_distance_across_A": "The shortest distance between an atom of the substrate and one of the film.", "interface_dipole_eV": "How far joining raises the film's levels against the substrate's, from where a common vacuum level puts them.", "standard_errors": "Rough allowances for tied endings, a field in a slab, charge in r²SCAN's bands or a semimetal's gap on the k-mesh. They aren't statistical, and leave out the method's own error."}, "search": ["the learned potential PET-MAD, with D3's dispersion, relaxed 32 placings of 2 pairs of endings, and has a work of separation of 3.09 J/m² for this one", "GeS ends, before relaxing and in one cell of its face, in GeS, GeS at 2.5 Å", "PtCoO₂ ends, before relaxing and in one cell of its face, in Pt, O at 2.0 Å, Co at 3.0 Å"], "other_endings": [], "bonding": "shortest distance across 2.29 Å (Pt–S, the film's atom first); contacts within 1.17 times their covalent radii and 0.7 Å of both atoms' shortest: Pt–S 7.9 per nm² at 2.29–2.46 Å, Pt–Ge 11.0 per nm² at 2.31–2.62 Å", "structure": {"cell_A": [[7.204, 4.409, 0.0], [-7.204, 4.409, 0.0], [0.0, 0.0, 50.4]], "symbols": "Ge S S Ge Ge S S Ge Ge S S Ge Ge S S Ge Ge S S Ge Ge S S Ge Ge S S Ge Ge S S Ge Ge S S Ge Ge S S Ge Ge S S Ge Ge S S Ge Ge S S Ge Ge S S Ge Ge S S Ge Ge S S Ge Ge S S Ge Ge S S Ge Ge S S Ge Ge S S Ge O Co O Pt O Co O Pt O Co O Pt O Co O Pt O Co O Pt O Co O Pt O Co O Pt O Co O Pt O Co O Pt O Co O Pt O Co O Pt O Co O Pt O Co O Pt O Co O Pt O Co O Pt O Co O Pt O Co O Pt O Co O Pt", "substrate_atoms": 80, "positions_from_the_learned_potential_A": [[-0.9, 7.06, 7.32], [4.5, 4.25, 7.63], [-0.9, 6.47, 9.66], [-2.7, 4.87, 9.96], [-0.9, 8.24, 12.68], [-2.7, 6.64, 12.98], [-0.9, 4.44, 15.04], [-2.7, 6.03, 15.34], [-0.9, 7.19, 17.94], [4.5, 4.38, 18.23], [-0.9, 6.58, 20.3], [-2.7, 4.99, 20.6], [-0.9, 8.24, 23.2], [-2.7, 6.64, 23.49], [-0.9, 4.44, 25.56], [-2.7, 6.03, 25.86], [-0.76, 7.26, 28.42], [4.54, 4.28, 28.75], [-0.57, 6.77, 30.96], [-3.28, 4.95, 31.37], [2.7, 2.65, 7.32], [0.9, 4.25, 7.63], [2.7, 2.06, 9.66], [-6.3, 4.87, 9.96], [2.7, 3.83, 12.68], [0.9, 2.24, 12.98], [-4.5, 4.44, 15.04], [0.9, 1.63, 15.34], [2.7, 2.78, 17.94], [0.9, 4.38, 18.23], [2.7, 2.17, 20.3], [0.9, 0.58, 20.6], [2.7, 3.83, 23.2], [0.9, 2.24, 23.49], [-4.5, 4.44, 25.56], [0.9, 1.63, 25.86], [2.57, 2.72, 28.48], [0.68, 4.23, 28.8], [2.72, 2.49, 30.97], [-6.22, 4.3, 31.5], [2.7, 7.06, 7.32], [-6.3, 4.25, 7.63], [2.7, 6.47, 9.66], [0.9, 4.87, 9.96], [-4.5, 3.83, 12.68], [0.9, 6.64, 12.98], [2.7, 4.44, 15.04], [0.9, 6.03, 15.34], [-4.5, 2.78, 17.94], [-6.3, 4.38, 18.23], [2.7, 6.58, 20.3], [0.9, 4.99, 20.6], [-4.5, 3.83, 23.2], [0.9, 6.64, 23.49], [2.7, 4.44, 25.56], [0.9, 6.03, 25.86], [-4.59, 3.14, 28.02], [-6.33, 4.56, 28.61], [2.64, 5.94, 31.03], [0.65, 4.79, 31.09], [-0.9, 2.65, 7.32], [-2.7, 4.25, 7.63], [-0.9, 2.06, 9.66], [4.51, 4.87, 9.96], [-0.9, 3.83, 12.68], [-2.7, 2.24, 12.98], [6.3, 4.44, 15.04], [4.5, 6.03, 15.34], [-0.9, 2.78, 17.94], [-2.7, 4.38, 18.23], [-0.9, 2.17, 20.3], [4.5, 4.99, 20.6], [-0.9, 3.83, 23.2], [-2.7, 2.24, 23.49], [6.3, 4.44, 25.56], [4.5, 6.03, 25.86], [-1.15, 2.65, 28.84], [-2.83, 4.43, 29.09], [-1.27, 2.05, 31.31], [4.39, 4.43, 31.09], [-0.59, 5.68, 43.08], [0.19, 7.15, 42.23], [-6.24, 4.21, 41.24], [-6.23, 4.2, 39.27], [-6.23, 4.2, 37.26], [-0.65, 5.67, 36.34], [0.11, 7.14, 35.34], [-0.04, 7.08, 33.27], [1.81, 7.15, 43.08], [-4.61, 4.21, 42.23], [-3.83, 5.68, 41.24], [-3.83, 5.67, 39.27], [-3.84, 5.68, 37.27], [1.74, 7.14, 36.32], [-4.69, 4.19, 35.39], [-4.63, 4.18, 33.28], [-2.99, 4.21, 43.08], [-2.21, 5.68, 42.23], [-1.43, 7.15, 41.24], [-1.43, 7.14, 39.27], [-1.42, 7.15, 37.27], [-3.06, 4.21, 36.34], [-2.27, 5.68, 35.43], [-2.28, 5.55, 33.37], [1.81, 4.21, 43.08], [2.6, 5.68, 42.23], [-3.83, 2.74, 41.24], [-3.83, 2.73, 39.27], [-3.84, 2.73, 37.27], [1.75, 4.2, 36.32], [2.52, 5.68, 35.36], [2.56, 5.8, 33.32], [4.21, 5.68, 43.08], [-2.21, 2.74, 42.23], [-1.43, 4.21, 41.24], [-1.43, 4.2, 39.27], [-1.42, 4.2, 37.27], [4.14, 5.67, 36.32], [-2.31, 2.75, 35.38], [-2.19, 2.71, 33.34], [-0.59, 2.74, 43.08], [0.19, 4.21, 42.23], [0.97, 5.68, 41.24], [0.97, 5.67, 39.27], [0.98, 5.67, 37.27], [-0.66, 2.73, 36.31], [0.12, 4.19, 35.37], [0.25, 4.25, 33.32], [4.21, 2.74, 43.08], [5.0, 4.21, 42.23], [-1.43, 1.27, 41.24], [-1.43, 1.26, 39.27], [-1.43, 1.26, 37.26], [4.14, 2.73, 36.34], [4.92, 4.19, 35.4], [4.81, 4.16, 33.36], [6.61, 4.21, 43.08], [0.19, 1.27, 42.23], [0.97, 2.74, 41.24], [0.97, 2.73, 39.27], [0.97, 2.73, 37.26], [6.55, 4.2, 36.31], [0.13, 1.25, 35.33], [0.01, 1.31, 33.23], [1.81, 1.27, 43.08], [2.6, 2.74, 42.23], [3.37, 4.21, 41.24], [3.37, 4.2, 39.27], [3.37, 4.21, 37.27], [1.74, 1.26, 36.31], [2.52, 2.73, 35.36], [2.52, 2.67, 33.31]], "relaxed_positions_A": [[-0.9, 7.06, 7.32], [4.5, 4.25, 7.63], [-0.9, 6.47, 9.66], [-2.7, 4.87, 9.96], [-0.9, 8.24, 12.68], [-2.7, 6.64, 12.98], [-0.9, 4.44, 15.04], [-2.7, 6.03, 15.34], [-0.9, 7.19, 17.94], [4.5, 4.38, 18.23], [-0.9, 6.58, 20.3], [-2.7, 4.99, 20.6], [-0.9, 8.24, 23.2], [-2.7, 6.64, 23.49], [-0.9, 4.44, 25.56], [-2.7, 6.03, 25.86], [-0.78, 7.28, 28.36], [4.51, 4.27, 28.72], [-0.58, 6.78, 30.87], [-3.25, 4.95, 31.39], [2.7, 2.65, 7.32], [0.9, 4.25, 7.63], [2.7, 2.06, 9.66], [-6.3, 4.87, 9.96], [2.7, 3.83, 12.68], [0.9, 2.24, 12.98], [-4.5, 4.44, 15.04], [0.9, 1.63, 15.34], [2.7, 2.78, 17.94], [0.9, 4.38, 18.23], [2.7, 2.17, 20.3], [0.9, 0.58, 20.6], [2.7, 3.83, 23.2], [0.9, 2.24, 23.49], [-4.5, 4.44, 25.56], [0.9, 1.63, 25.86], [2.55, 2.67, 28.49], [0.69, 4.2, 28.8], [2.73, 2.48, 30.98], [-6.14, 4.28, 31.45], [2.7, 7.06, 7.32], [-6.3, 4.25, 7.63], [2.7, 6.47, 9.66], [0.9, 4.87, 9.96], [-4.5, 3.83, 12.68], [0.9, 6.64, 12.98], [2.7, 4.44, 15.04], [0.9, 6.03, 15.34], [-4.5, 2.78, 17.94], [-6.3, 4.38, 18.23], [2.7, 6.58, 20.3], [0.9, 4.99, 20.6], [-4.5, 3.83, 23.2], [0.9, 6.64, 23.49], [2.7, 4.44, 25.56], [0.9, 6.03, 25.86], [-4.64, 3.16, 27.99], [-6.37, 4.61, 28.48], [2.65, 5.96, 31.03], [0.64, 4.85, 31.05], [-0.9, 2.65, 7.32], [-2.7, 4.25, 7.63], [-0.9, 2.06, 9.66], [4.51, 4.87, 9.96], [-0.9, 3.83, 12.68], [-2.7, 2.24, 12.98], [6.3, 4.44, 15.04], [4.5, 6.03, 15.34], [-0.9, 2.78, 17.94], [-2.7, 4.38, 18.23], [-0.9, 2.17, 20.3], [4.5, 4.99, 20.6], [-0.9, 3.83, 23.2], [-2.7, 2.24, 23.49], [6.3, 4.44, 25.56], [4.5, 6.03, 25.86], [-1.19, 2.66, 28.86], [-2.85, 4.44, 29.07], [-1.28, 2.03, 31.28], [4.38, 4.42, 31.06], [-0.59, 5.67, 43.08], [0.2, 7.14, 42.23], [-6.23, 4.2, 41.24], [-6.23, 4.2, 39.27], [-6.23, 4.2, 37.26], [-0.64, 5.67, 36.32], [0.12, 7.14, 35.33], [-0.05, 7.1, 33.21], [1.81, 7.14, 43.08], [-4.61, 4.2, 42.23], [-3.83, 5.67, 41.24], [-3.83, 5.67, 39.27], [-3.84, 5.67, 37.27], [1.75, 7.14, 36.31], [-4.68, 4.19, 35.39], [-4.58, 4.2, 33.29], [-2.99, 4.2, 43.08], [-2.2, 5.67, 42.23], [-1.43, 7.14, 41.24], [-1.43, 7.14, 39.27], [-1.42, 7.14, 37.27], [-3.05, 4.2, 36.33], [-2.26, 5.67, 35.42], [-2.22, 5.53, 33.37], [1.81, 4.2, 43.08], [2.6, 5.67, 42.23], [-3.83, 2.73, 41.24], [-3.83, 2.73, 39.27], [-3.83, 2.72, 37.26], [1.75, 4.2, 36.3], [2.52, 5.69, 35.35], [2.57, 5.84, 33.31], [4.22, 5.67, 43.08], [-2.2, 2.73, 42.23], [-1.43, 4.2, 41.24], [-1.43, 4.2, 39.27], [-1.41, 4.19, 37.27], [4.15, 5.67, 36.31], [-2.29, 2.74, 35.36], [-2.16, 2.68, 33.31], [-0.59, 2.73, 43.08], [0.2, 4.2, 42.23], [0.97, 5.67, 41.24], [0.97, 5.67, 39.27], [0.99, 5.66, 37.26], [-0.65, 2.72, 36.3], [0.13, 4.19, 35.35], [0.29, 4.25, 33.29], [4.22, 2.73, 43.08], [5.0, 4.2, 42.23], [-1.43, 1.26, 41.24], [-1.43, 1.26, 39.27], [-1.42, 1.26, 37.26], [4.15, 2.73, 36.33], [4.92, 4.18, 35.39], [4.8, 4.15, 33.35], [6.62, 4.2, 43.08], [0.2, 1.26, 42.23], [0.97, 2.73, 41.24], [0.97, 2.73, 39.27], [0.97, 2.73, 37.25], [6.56, 4.19, 36.3], [0.14, 1.25, 35.33], [0.08, 1.29, 33.2], [1.81, 1.26, 43.08], [2.6, 2.73, 42.23], [3.37, 4.2, 41.24], [3.37, 4.2, 39.27], [3.37, 4.2, 37.26], [1.75, 1.25, 36.31], [2.53, 2.71, 35.35], [2.54, 2.64, 33.3]], "largest_force_eV_per_A": 0.049}, "notes_on_the_results": {"warnings": ["The Fermi level has reached r²SCAN's own conduction band, whose carriers hold it back, so the barriers are less sure. The edges are read just behind the relaxed atoms."]}, "run_times": ["structure search with the learned potential PET-MAD and D3 (152 atoms): 393 s on 16 vCPUs (AMD EPYC).", "r²SCAN+rVV10 potentials and edges of a bulk crystal in our DFT code (8 atoms): 6 s on 16 vCPUs (Intel Xeon).", "HSE06 band edges of a bulk crystal in our DFT code (8 atoms): 6 s on 16 vCPUs (AMD EPYC).", "r²SCAN+rVV10 relaxation of a slab in our DFT code, 3 runs (72 to 152 atoms): 73 to 395 s each on 16 vCPUs (Intel Xeon).", "r²SCAN+rVV10 single point of a slab in our DFT code, 3 runs (72 to 152 atoms): 79 to 487 s each on 16 vCPUs (Intel Xeon)."]}